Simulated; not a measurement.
{"material": "P4₂/nmc ZrO₂(101) on P-6m2 GaSe(0001)", "family": "junctions of semiconductors and insulators", "design": {"substrate": "GaSe", "film": "ZrO2 P4_2/nmc", "fit": 1}, "method": "One abrupt interface between two stoichiometric slabs in vacuum, at 0 K, with the film strained to the substrate. Indices are on the axes of each space group's standard setting. Each crystal was relaxed beforehand in r²SCAN+rVV10 in VASP. The learned potential PET-MAD ranked its faces and endings, and with D3 chose the arrangement, and but for magnetic metals and some other magnets set the film's thinning and inner displacements and each slab's far face, which DFT holds as they are. r²SCAN+rVV10 in our DFT code (PAW, 480 eV, dipole correction) relaxed up to 6 Å on each side of the interface, and the same atoms of each slab alone, for up to three pairs of endings. The values are those of the pair with the highest work of separation less the cost of its two cuts, which is the potential's less what the bare slabs gain in DFT. Band edges are those of the unstrained bulk crystals in HSE06, plus any spin–orbit shift from r²SCAN in VASP, lined up by the atoms' potentials in each slab's middle, and followed to the interface along any field there.", "check_against_measurements": {"summary": "The valence offsets were compared with published measurements on 103 pairs, whatever face was measured, and the conduction offsets on 40, many of them derived from measured gaps. They were 0.91 and 0.93 eV off (root mean square). Half of the valence offsets were within 0.38 eV, but 19 missed by over 1 eV, and the worst by 3.9 eV. Sorted afterwards, those with a face that is said to be made neutral by a partly filled plane, or with a warning of a field, did no better than predicting no change, and those with a gap of over 6 eV were about 1.2 eV off. The work and the dipole are unchecked. About a fifth of the library was added after this comparison: most of its magnets, ordered alloys and semimetals, every crystal of over 24 atoms, and those with Pr, Nd or a noble gas.", "properties": {"valence offset": {"bar": "missed, with a mean error in a change of 0.92 eV, against a bar of 0.35 and 1.76 for predicting no change", "least_change_taken_as_resolved": "0.95 eV"}, "conduction offset": {"bar": "missed, with a mean error in a change of 0.70 eV, against a bar of 0.35 and 1.42 for predicting no change", "least_change_taken_as_resolved": "0.95 eV"}}}, "warnings": ["Nothing tests how far the two crystals would react in time, or whether this interface could be grown. Other faces, endings or oxygen contents can give very different values."], "substrate": {"formula": "GaSe", "space_group": "P-6m2", "lattice_lengths_A": [3.76, 3.76, 16.028], "face": "(0001)", "cells_in_the_ending": 1, "outer_planes_before_relaxing": "Se, Ga at 1.2 Å", "on_the_relaxed_bare_face": "each element's outermost atom lies at a depth of 0.0 Å for Se and 1.2 Å for Ga", "hse06_gap_eV": 1.78, "r2scan_rvv10_gap_without_spin_orbit_coupling_eV": 1.39, "spin_orbit_coupling_included": true, "bare_ionisation_energy_eV": 5.43, "bare_electron_affinity_eV": 3.65}, "film": {"formula": "ZrO2", "space_group": "P4_2/nmc", "lattice_lengths_A": [3.596, 3.596, 5.201], "face": "(101)", "cells_in_the_ending": 1, "outer_planes_before_relaxing": "O₂, Zr₂ at 0.9 Å, O₂ at 1.6 Å, O₂ at 3.1 Å", "on_the_relaxed_bare_face": "each element's outermost atom lies at a depth of 0.0 Å for O and 0.8 Å for Zr", "note": "The lattice lengths are the unstrained crystal's, and the bare levels the strained film's.", "hse06_gap_eV": 5.69, "r2scan_rvv10_gap_without_spin_orbit_coupling_eV": 4.58, "spin_orbit_coupling_included": true, "bare_ionisation_energy_eV": 7.96, "bare_electron_affinity_eV": 2.26}, "fit": "1 cell of ZrO₂(101) on 2 of GaSe(0001), with [010] along [11-20], in 24.5 Å² and 74 atoms; the film is strained by +4.6% and +3.0% in the plane and −3.3% along its normal", "values": {"valence_offset_eV": -1.92, "conduction_offset_eV": 1.99, "work_of_separation_J_per_m2": 0.49, "shortest_distance_across_A": 3.08, "interface_dipole_eV": 0.61, "alignment": "straddling (type I), with the lower conduction edge in GaSe and the higher valence edge in GaSe"}, "standard_errors": {"valence_offset_eV": 0.01, "conduction_offset_eV": 0.01, "interface_dipole_eV": 0.01}, "definitions": {"valence_offset_eV": "The film's valence edge less the substrate's.", "conduction_offset_eV": "The film's conduction edge less the substrate's.", "work_of_separation_J_per_m2": "The energy to part the interface into two relaxed slabs, with the film still strained.", "shortest_distance_across_A": "The shortest distance between an atom of the substrate and one of the film.", "interface_dipole_eV": "How far joining raises the film's levels against the substrate's, from where a common vacuum level puts them.", "standard_errors": "Rough allowances for tied endings, a field in a slab, charge in r²SCAN's bands or a semimetal's gap on the k-mesh. They aren't statistical, and leave out the method's own error."}, "search": ["the learned potential PET-MAD, with D3's dispersion, relaxed 32 placings of 2 pairs of endings, and has a work of separation of 0.53 J/m² for this one", "GaSe ends, before relaxing and in one cell of its face, in Se, Ga at 1.2 Å", "ZrO₂ ends, before relaxing and in one cell of its face, in O₂, Zr₂ at 0.9 Å, O₂ at 1.6 Å, O₂ at 3.1 Å"], "other_endings": ["in the same DFT with GaSe ending in another arrangement of the same planes, which ranks 0.00 J/m² behind: valence offset −1.89 eV, conduction offset +2.02 eV, dipole +0.62 eV and work of separation 0.49 J/m², with a bare ionisation energy of 5.45 eV for GaSe and O–Se nearest across (its joined cell's furthest atom, of O, moved 0.37 Å)", "another pair of endings ties with the first, in this ranking or in the potential's alone, so its values could have come first"], "bonding": "shortest distance across 3.08 Å (O–Se, the film's atom first); contacts within 1.17 times their covalent radii and 0.7 Å of both atoms' shortest: Zr–Se 8.2 per nm² at 3.15–3.27 Å", "structure": {"cell_A": [[3.76, 0.0, 0.0], [0.0, 6.512, 0.0], [0.0, 0.0, 64.0]], "symbols": "Se Ga Ga Se Se Ga Ga Se Se Ga Ga Se Se Ga Ga Se Se Ga Ga Se Se Ga Ga Se Se Ga Ga Se Se Ga Ga Se O O Zr Zr O O O O Zr Zr O O O O Zr Zr O O O O Zr Zr O O O O Zr Zr O O O O Zr Zr O O O O Zr Zr O O", "substrate_atoms": 32, "positions_from_the_learned_potential_A": [[3.76, 0.0, 7.02], [3.76, 2.17, 8.18], [0.0, 2.17, 10.62], [0.0, 0.0, 11.78], [1.88, 1.09, 15.05], [0.0, 0.0, 16.21], [0.0, 0.0, 18.64], [1.88, 1.09, 19.8], [0.0, 0.0, 23.07], [0.0, 2.17, 24.22], [0.0, 2.17, 26.65], [0.0, 0.0, 27.81], [1.88, 1.09, 31.08], [0.0, 6.51, 32.24], [0.01, 6.49, 34.68], [1.9, 1.1, 35.77], [1.88, 3.26, 7.02], [1.88, 5.43, 8.18], [1.88, 5.43, 10.62], [1.88, 3.26, 11.78], [0.0, 4.34, 15.05], [1.88, 3.26, 16.21], [1.88, 3.26, 18.64], [0.0, 4.34, 19.8], [1.88, 3.26, 23.07], [1.88, 5.43, 24.22], [1.88, 5.43, 26.65], [1.88, 3.26, 27.81], [0.0, 4.34, 31.08], [1.88, 3.26, 32.23], [1.87, 3.27, 34.65], [3.74, 4.32, 35.82], [3.43, 5.59, 56.98], [2.0, 2.83, 56.65], [2.2, 0.45, 55.97], [0.09, 3.79, 56.16], [0.23, 1.24, 55.5], [1.66, 5.15, 55.16], [3.61, 3.52, 54.16], [2.11, 0.82, 53.79], [2.05, 4.92, 53.17], [0.26, 1.68, 53.32], [0.13, 5.75, 52.69], [1.78, 3.05, 52.36], [0.07, 1.48, 51.26], [1.95, 5.28, 50.94], [1.94, 2.82, 50.32], [0.07, 6.12, 50.45], [0.07, 3.66, 49.85], [1.95, 0.94, 49.51], [0.07, 5.89, 48.41], [1.95, 3.18, 48.08], [1.94, 0.71, 47.46], [0.07, 4.01, 47.59], [0.07, 1.55, 46.99], [1.95, 5.35, 46.65], [0.07, 3.78, 45.55], [1.95, 1.07, 45.22], [1.94, 5.12, 44.61], [0.07, 1.91, 44.74], [0.07, 5.96, 44.13], [1.95, 3.24, 43.79], [3.68, 1.68, 42.7], [2.0, 5.48, 42.37], [2.13, 3.04, 41.74], [0.16, 6.32, 41.89], [0.21, 3.89, 41.26], [1.76, 1.19, 40.93], [3.57, 6.08, 39.9], [2.09, 3.46, 39.55], [1.99, 0.94, 38.91], [0.3, 4.26, 39.07], [0.13, 1.89, 38.46], [1.6, 5.63, 38.11]], "relaxed_positions_A": [[3.76, 0.0, 7.02], [3.76, 2.17, 8.18], [0.0, 2.17, 10.62], [0.0, 0.0, 11.78], [1.88, 1.09, 15.05], [0.0, 0.0, 16.21], [0.0, 0.0, 18.64], [1.88, 1.09, 19.8], [0.0, 0.0, 23.07], [0.0, 2.17, 24.22], [0.0, 2.17, 26.65], [0.0, 0.0, 27.81], [1.88, 1.09, 31.08], [0.0, 6.51, 32.24], [0.01, 6.5, 34.68], [1.9, 1.1, 35.77], [1.88, 3.26, 7.02], [1.88, 5.43, 8.18], [1.88, 5.43, 10.62], [1.88, 3.26, 11.78], [0.0, 4.34, 15.05], [1.88, 3.26, 16.21], [1.88, 3.26, 18.64], [0.0, 4.34, 19.8], [1.88, 3.26, 23.07], [1.88, 5.43, 24.22], [1.88, 5.43, 26.65], [1.88, 3.26, 27.81], [0.0, 4.34, 31.08], [1.88, 3.26, 32.23], [1.87, 3.27, 34.65], [3.74, 4.32, 35.83], [3.43, 5.6, 56.98], [2.01, 2.83, 56.64], [2.2, 0.45, 55.97], [0.09, 3.79, 56.16], [0.23, 1.25, 55.49], [1.66, 5.15, 55.15], [3.61, 3.53, 54.15], [2.11, 0.82, 53.78], [2.05, 4.92, 53.17], [0.27, 1.68, 53.31], [0.13, 5.75, 52.68], [1.79, 3.05, 52.36], [0.07, 1.49, 51.26], [1.95, 5.29, 50.94], [1.95, 2.82, 50.32], [0.07, 6.12, 50.45], [0.07, 3.66, 49.84], [1.95, 0.94, 49.51], [0.07, 5.89, 48.4], [1.95, 3.18, 48.08], [1.95, 0.71, 47.46], [0.07, 4.02, 47.59], [0.07, 1.56, 46.98], [1.95, 5.35, 46.65], [0.07, 3.79, 45.54], [1.95, 1.07, 45.22], [1.95, 5.12, 44.6], [0.07, 1.91, 44.73], [0.07, 5.96, 44.12], [1.95, 3.24, 43.79], [3.69, 1.69, 42.69], [2.0, 5.48, 42.37], [2.13, 3.05, 41.74], [0.15, 6.33, 41.89], [0.21, 3.9, 41.25], [1.76, 1.19, 40.93], [3.56, 6.09, 39.9], [2.1, 3.45, 39.55], [2.01, 0.94, 38.92], [0.3, 4.25, 39.08], [0.13, 1.89, 38.46], [1.6, 5.63, 38.11]], "largest_force_eV_per_A": 0.047}, "run_times": ["structure search with the learned potential PET-MAD and D3 (74 atoms): 124 s on 16 vCPUs (AMD EPYC).", "r²SCAN+rVV10 potentials and edges of a bulk crystal in our DFT code, 2 runs (6 to 8 atoms): 4 to 5 s each on 16 vCPUs (AMD EPYC).", "HSE06 band edges of a bulk crystal in our DFT code, 2 runs (6 to 8 atoms): 6 to 9 s each on 16 vCPUs (AMD EPYC).", "r²SCAN+rVV10 relaxation of a slab in our DFT code, 5 runs (32 to 74 atoms): 40 to 226 s each on 16 vCPUs (AMD EPYC, Intel Xeon).", "r²SCAN+rVV10 single point of a slab in our DFT code, 5 runs (32 to 74 atoms): 25 to 116 s each on 16 vCPUs (AMD EPYC)."]}